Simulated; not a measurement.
{"formula": "MgZrPt", "space_group": "Pnma", "property": "Bader charges", "method": {"name": "r²SCAN, with Bader's analysis of the density", "program": "our DFT code", "known_error": "In our tests on over 100 crystals, our DFT code's and VASP's mean charges of an element differed by 0.01 e in the median, and by about 0.3 e at most, in perchlorates, where our DFT code's match a calculation with all the electrons."}, "notes": ["A Bader charge is not an oxidation state: in a salt it's usually smaller, and in an alloy it also counts how the atoms share the space.", "Our own script averages the atoms' charges, and gives any maximum of the density on a bond between two like atoms of a non-metal or metalloid to those atoms.", "Electrons between the atoms, as in an electride, count as an atom's unless the density has a maximum there.", "The values leave out spin–orbit coupling."], "caution": "The crystal's structure or ground state is in some doubt; see the notes after the results.", "structure": {"cell": {"a": 6.009, "b": 4.665, "c": 8.216}, "sites": [["Mg", "4c", 0.0153, 0.25, 0.215], ["Zr", "4c", 0.1875, 0.25, 0.5825], ["Pt", "4c", 0.2426, 0.25, 0.9153]], "relaxed_in": "r²SCAN", "starting_structure": "a guess, made by putting other elements into another crystal's structure, and relaxing or resizing it with learned potentials"}, "values": {"mean_charges_e": {"Mg": 1.5, "Zr": 1.54, "Pt": -3.04}, "mean_basin_volumes_Å3": {"Mg": 6.5, "Zr": 15.2, "Pt": 35.9}}, "ground_state": {"method": "r²SCAN", "program": "our DFT code", "energy_above_hull_meV_per_atom": 0, "magnetic_order": "none"}, "notes_on_the_results": {"notes": ["The remaining notes are on the crystal's structure and ground state.", "Learned potentials relaxed some other structures of this formula and put them higher, and DFT didn't calculate them, so one may still be lower."]}, "run_times": {"this_property": ["Our DFT code, r²SCAN single point with Bader charges (12 atoms, 378 k-points): 57 s on 4 vCPUs (Intel Xeon)."]}}